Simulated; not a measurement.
{"formula": "Sc2Au17", "space_group": "R-3m", "property": "magnetic ground state among collinear orders", "method": {"name": "r²SCAN", "program": "dft", "known_error": "On metals with no moment on V to Ni or in an f shell in our tests, it told rightly whether a magnet has a net moment or is an antiferromagnet in 4 of 7, gave moments to 7 of 18 that have no magnetic order, and made weak magnets' moments several times too large. Its competing phases and elements may have used any of our builds. Put on one zero, their energies agreed within 0.13 meV per atom in nine of ten, but about one magnetic run in fifty ended in another state."}, "notes": ["The moments are spins alone, and a site's is that within a sphere whose radius is about 0.4 of its atom's shortest bond.", "The values with spin–orbit coupling rest on a further run, with no atom moved and the spins started along c. All the others leave it out.", "The polarisation is averaged over about 0.1 eV."], "caution": "Some of these results are doubtful; see the notes after them.", "structure": {"cell": {"a": 9.491, "c": 14.165}, "sites": [["Sc", "6c", 0, 0, 0.387], ["Au", "6c", 0, 0, 0.1019], ["Au", "9d", 0.5, 0, 0.5], ["Au", "18f", 0.344, 0, 0], ["Au", "18h", 0.1642, 0.8358, 0.505]], "relaxed_in": "r²SCAN", "starting_structure": "a guess, made by putting other elements into a known structure and scaling its cell"}, "values": {"magnetic_order": "ferromagnetic", "kind_of_order_is_decided_in_this_method": false, "net_moment_μB_per_formula_unit": 0.93, "magnetisation_T": 0.03, "site_moments_μB": {"Sc": 0.34}, "spin_polarisation_at_fermi_level_percent": 7, "with_spin_orbit": {"sizes_of_spin_moments_μB": {"Sc": 0.3}, "net_spin_moment_μB_per_formula_unit": 0.8}, "without_it_on_the_same_k_points": {"sizes_of_spin_moments_μB": {"Sc": 0.31}, "net_spin_moment_μB_per_formula_unit": 0.78}, "list_of_orders": [{"order": "parallel spins", "energy_meV_per_magnetic_atom": -8.1}, {"order": "spins opposed in 1/3 of the Sc–Sc pairs at 5.62 Å (0.2 μB on Sc)", "energy_meV_per_magnetic_atom": -7.9}, {"order": "spins opposed in all of the Sc–Sc pairs at 5.62 Å (0.2 μB on Sc)", "energy_meV_per_magnetic_atom": -7.5}, {"order": "spins opposed in 2/3 of the Sc–Sc pairs at 5.62 Å (0.2 μB on Sc)", "energy_meV_per_magnetic_atom": -5.4}, {"order": "no moments", "energy_meV_per_magnetic_atom": 0}]}, "ground_state": {"method": "r²SCAN", "program": "dft", "energy_above_hull_meV_per_atom": 195}, "notes_on_the_results": {"notes": ["By their coarse meshes of k-points, the list's energies can be several meV off.", "The crystal's relaxation moved far from the starting structure.", "The magnetic order is undecided, since the lowest states are too close to rank with confidence. One of them has opposed spins and no net moment, and the values are for another. DFT often gives a metal weak moments that the real one lacks, so this one's may not be real.", "This is the lowest state found from ten collinear starts. The list's distances and energies, per Sc, are from rougher runs with fewer k-points, on the structure relaxed from parallel spins. With the two compared states relaxed and with the full k-points, the best other state (spins opposed in all of the pairs at 5.62 Å) lies 0.1 meV per Sc higher. The list leaves out further states, from −4.7 up."]}}